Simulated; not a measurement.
{"subject": "Diffusion of Cu in place of Si, with one Si vacancy, along the (011) twin boundary of NiSi (MnP type)", "series": ["Vacancies, alone or with a guest, diffusing along the (011) twin boundary of NiSi (MnP type), in which the moving element changes", "Diffusion of Cu in place of Si, with one Si vacancy, along grain boundaries of NiSi (MnP type), in which the boundary changes"], "method": "Plane-wave PAW r²SCAN, at a cutoff of 480 eV, with no spin–orbit coupling, zero-point energy, tunnelling or entropy. The periodic cell has 160 sites and one defect, 8.3 Å from its images. Its size is fixed, as are the atoms at its second boundary, 14.4 Å away. The perfect crystal's cell has 96 sites, and meshes that are about as dense. A learned potential proposed the defect's forms and the hops between them, some of several atoms at once, within about 4.5 Å of the boundary. An optimiser of ours then relaxed on r²SCAN's forces the forms that might be lowest, and the forms and saddles of the lowest routes, aiming at 0.03 eV/Å, on 6 k-points and with a Gaussian smearing of 0.25 eV. Those runs had no spin. Hops in which atoms pass from site to site in a ring round the cell, or that take an antisite about half its width from the rest of the defect, were left out. Each relaxed hop was traced from end to end, in steps that move no atom by more than about 1 Å, so a short one may have no points but its ends and its top. No frequencies were calculated. Each energy is a single point on 31 k-points, with a search for lower electronic states, extrapolated from a smearing of 0.15 eV. There the program solves a few k-points and interpolates to the rest, and the search's trials take a coarser mesh. The other methods are such single points on r²SCAN's deciding structures, on 31 k-points, scaled to their own volume of NiSi: PBEsol (360 eV, lengths × 0.9978) and RPBE (360 eV, lengths × 1.0162). Lengths, charges and moments are r²SCAN's. A route is a chain of hops that carries Cu on without end, at least partly along the named direction, and its migration barrier is its highest point over that defect's lowest form. A guest and its vacancy or extra atom travel together, within about half the cell's width, so routes on which they part are left out. Of the host's atoms only Si was sent from site to site, so forms and routes with antisites weren't sought, though any that turned up count. They could raise or lower the barrier. Each migration barrier counts from the lowest state in its own cell, so where the boundary binds the mover it can have a higher one than the crystal and still carry more.", "known_errors": "In random cases without a gap, a second search, twice as hard and on another potential, changed the easiest direction's value by 0.03 eV on average (2% of the mean value), and by over 0.1 eV in 4 of 32, and the other direction's by 0.02 eV on average (1% of the mean value), and by over 0.1 eV in 3 of 32. In tests, mostly of metals' grain boundaries, a new search in a cell of about twice the area changed the easiest direction's value by 0.15 eV on average (8% of the mean value), and by over 0.1 eV in 7 of 12, and the other direction's by 0.13 eV on average (6% of the mean value), and by over 0.1 eV in 3 of 11. One ordered boundary or interface at 0 K isn't a real one, which is more disordered and has many routes. ", "lab_check": "Too few measurements could be compared to pass or fail our migration barriers in conducting compounds. The mean error of r²SCAN was 1.56 eV for 3 loosely measured activation energies of guests in films of TiN (205% of their size, with all of ours too high). Such measurements disagree widely, and a film may have open gaps between its grains.", "clean_boundary": {"method": "r²SCAN", "crystal": "MnP type", "disorientation_deg": 62.13, "energy_J_m2": 0.279, "excess_volume_A": 0.04, "work_of_separation_J_m2": 3.16, "roomiest_hole_radius_A": 1.95, "roomiest_hole_radius_in_the_bulk_A": 1.93, "repeat_in_coincidence_cells": 1, "found_by": "A search of 854 trials on interatomic potentials, ranked by the learned PET-MAD, varied the grains' slide, the boundary's number of atoms and its repeat, at the crystal's composition. r²SCAN relaxed the lowest candidates, and this is the lowest of those that ended soundly, or the simplest that ties with it."}, "doubts": ["Some of these results are doubtful; see the notes after them."], "in_the_perfect_crystal": [{"defect": "Cu in place of Si, with one Si vacancy", "searched": {"PET-MAD": {"starts": 53, "forms": 25, "paths": 172}, "r²SCAN": {"forms": 18, "paths": 4, "further_tops_looked_at": 3}}, "forms": [{"form": "A", "Cu": {"neighbours_A": {"Ni": [2.41, 2.42, 2.42, 2.47, 2.48, 2.49], "Si": [2.54, 2.55]}, "next_atom_beyond_those_A": 3.04, "Voronoi_volume_A3": 13.1, "from_the_nearest_Si_site_A": 0.1, "Bader_charge_e": 0.06}, "emptiest_Si_site_before_it_was_emptied": {"neighbours_A": {"Ni": [2.26, 2.31, 2.31, 2.36, 2.39, 2.39], "Si": [2.65, 2.65]}, "next_atom_beyond_those_A": 3.16, "Voronoi_volume_A3": 12.3}, "nearest_atom_to_that_site_now_A": 2.25, "Cu_to_that_A": 5.17, "over_the_lowest_form_eV": {"r²SCAN": 0.0}}, {"form": "B", "Cu": {"neighbours_A": {"Ni": [2.4, 2.42, 2.42, 2.47, 2.48, 2.48], "Si": [2.52, 2.53]}, "next_atom_beyond_those_A": 3.02, "Voronoi_volume_A3": 13.0, "from_the_nearest_Si_site_A": 0.09, "Bader_charge_e": 0.05}, "emptiest_Si_site_before_it_was_emptied": {"neighbours_A": {"Ni": [2.26, 2.31, 2.31, 2.36, 2.39, 2.39], "Si": [2.65, 2.65]}, "next_atom_beyond_those_A": 3.16, "Voronoi_volume_A3": 12.3}, "nearest_atom_to_that_site_now_A": 2.25, "Cu_to_that_A": 5.68, "over_the_lowest_form_eV": {"r²SCAN": 0.03}}, {"form": "C", "Cu": {"neighbours_A": {"Ni": [2.41, 2.42, 2.42, 2.48, 2.48, 2.48], "Si": [2.53, 2.53]}, "next_atom_beyond_those_A": 3.0, "Voronoi_volume_A3": 13.0, "from_the_nearest_Si_site_A": 0.08, "Bader_charge_e": 0.05}, "emptiest_Si_site_before_it_was_emptied": {"neighbours_A": {"Ni": [2.26, 2.31, 2.31, 2.36, 2.39, 2.39], "Si": [2.65, 2.65]}, "next_atom_beyond_those_A": 3.16, "Voronoi_volume_A3": 12.3}, "nearest_atom_to_that_site_now_A": 2.27, "Cu_to_that_A": 5.5, "over_the_lowest_form_eV": {"r²SCAN": 0.05}}, {"form": "D", "Cu": {"neighbours_A": {"Ni": [2.39, 2.42, 2.43, 2.46, 2.47, 2.49], "Si": [2.52, 2.53]}, "next_atom_beyond_those_A": 3.04, "Voronoi_volume_A3": 13.1, "from_the_nearest_Si_site_A": 0.06, "Bader_charge_e": 0.04}, "emptiest_Si_site_before_it_was_emptied": {"neighbours_A": {"Ni": [2.26, 2.31, 2.31, 2.36, 2.39, 2.39], "Si": [2.65, 2.65]}, "next_atom_beyond_those_A": 3.16, "Voronoi_volume_A3": 12.3}, "nearest_atom_to_that_site_now_A": 2.27, "Cu_to_that_A": 3.37, "over_the_lowest_form_eV": {"r²SCAN": 0.18}}, {"form": "E", "Cu": {"neighbours_A": {"Ni": [2.37, 2.43, 2.43, 2.45, 2.47, 2.56], "Si": [2.47]}, "next_atom_beyond_those_A": 2.91, "Voronoi_volume_A3": 14.1, "from_the_nearest_Si_site_A": 0.15, "Bader_charge_e": 0.07}, "emptiest_Si_site_before_it_was_emptied": {"neighbours_A": {"Ni": [2.26, 2.31, 2.31, 2.36, 2.39, 2.39], "Si": [2.65, 2.65]}, "next_atom_beyond_those_A": 3.16, "Voronoi_volume_A3": 12.3}, "nearest_atom_to_that_site_now_A": 2.27, "Cu_to_that_A": 2.53, "over_the_lowest_form_eV": {"r²SCAN": 0.32}}], "main_hops": [{"hop": 1, "between_forms": ["E", "E"], "atoms_that_move_A": [["Cu", 2.42]], "Cu_at_the_top": {"neighbours_A": {"Ni": [2.26, 2.26]}, "next_atom_beyond_those_A": 2.54, "Voronoi_volume_A3": 15.1, "Bader_charge_e": 0.12}, "top_over_its_two_ends_eV": {"r²SCAN": [0.33, 0.33]}, "top_over_the_lowest_form_eV": {"r²SCAN": 0.65}}, {"hop": 2, "between_forms": ["D", "E"], "atoms_that_move_A": [["Si", 3.01]], "Si_at_the_top": {"neighbours_A": {"Ni": [2.15, 2.22, 2.41], "Cu": [2.28], "Si": [2.38]}, "next_atom_beyond_those_A": 2.76, "Voronoi_volume_A3": 13.9, "Bader_charge_e": 0.57}, "top_over_its_two_ends_eV": {"r²SCAN": [0.93, 0.79]}, "top_over_the_lowest_form_eV": {"r²SCAN": 1.11}}, {"hop": 3, "between_forms": ["one that isn't listed", "D"], "atoms_that_move_A": [["Si", 2.43]], "Si_at_the_top": {"neighbours_A": {"Ni": [2.13, 2.14]}, "next_atom_beyond_those_A": 2.45, "Voronoi_volume_A3": 14.3, "Bader_charge_e": 0.67}, "top_over_the_lowest_form_eV": {"r²SCAN": 1.12}}], "lowest_route_in_any_direction": {"hops_in_a_repeat": 10, "repeat_A": 3.35, "highest_hop": 3, "migration_barrier_eV": {"r²SCAN": 1.12, "PBEsol": 1.14, "RPBE": 1.03}}}], "at_the_boundary": [{"defect": "Cu in place of Si, with one Si vacancy", "searched": {"PET-MAD": {"starts": 89, "forms": 163, "paths": 1135}, "r²SCAN": {"forms": 64, "paths": 29, "further_tops_looked_at": 57}}, "forms": [{"form": "A", "Cu": {"height_A": 0.96, "neighbours_A": {"Ni": [2.41, 2.42, 2.42, 2.47, 2.47, 2.47], "Si": [2.52, 2.53]}, "next_atom_beyond_those_A": 3.04, "Voronoi_volume_A3": 13.0, "from_the_nearest_Si_site_A": 0.12, "Bader_charge_e": 0.05}, "emptiest_Si_site_before_it_was_emptied": {"height_A": 3.84, "neighbours_A": {"Ni": [2.26, 2.29, 2.31, 2.36, 2.38, 2.38], "Si": [2.65, 2.69]}, "next_atom_beyond_those_A": 3.14, "Voronoi_volume_A3": 12.4}, "nearest_atom_to_that_site_now_A": 1.83, "Cu_to_that_A": 5.67, "over_the_lowest_form_eV": {"r²SCAN": 0.0}}, {"form": "B", "Cu": {"height_A": 0.95, "neighbours_A": {"Ni": [2.41, 2.42, 2.43, 2.46, 2.47, 2.47], "Si": [2.5, 2.53]}, "next_atom_beyond_those_A": 3.04, "Voronoi_volume_A3": 13.0, "from_the_nearest_Si_site_A": 0.1, "Bader_charge_e": 0.04}, "emptiest_Si_site_before_it_was_emptied": {"height_A": 3.84, "neighbours_A": {"Ni": [2.26, 2.29, 2.31, 2.36, 2.38, 2.38], "Si": [2.65, 2.69]}, "next_atom_beyond_those_A": 3.14, "Voronoi_volume_A3": 12.4}, "nearest_atom_to_that_site_now_A": 1.83, "Cu_to_that_A": 5.63, "over_the_lowest_form_eV": {"r²SCAN": 0.03}}, {"form": "C", "Cu": {"height_A": 3.87, "neighbours_A": {"Ni": [2.39, 2.4, 2.41, 2.47, 2.48, 2.49], "Si": [2.53, 2.6]}, "next_atom_beyond_those_A": 3.04, "Voronoi_volume_A3": 13.0, "from_the_nearest_Si_site_A": 0.03, "Bader_charge_e": 0.05}, "emptiest_Si_site_before_it_was_emptied": {"height_A": 1.96, "neighbours_A": {"Ni": [2.22, 2.24, 2.3, 2.34, 2.38, 2.52], "Si": [2.61, 2.69]}, "next_atom_beyond_those_A": 3.15, "Voronoi_volume_A3": 12.2}, "nearest_atom_to_that_site_now_A": 2.16, "Cu_to_that_A": 5.83, "over_the_lowest_form_eV": {"r²SCAN": 0.07}}, {"form": "D", "Cu": {"height_A": 3.81, "neighbours_A": {"Ni": [2.35, 2.4, 2.42, 2.44, 2.48, 2.52], "Si": [2.49]}, "next_atom_beyond_those_A": 3.0, "Voronoi_volume_A3": 13.9, "from_the_nearest_Si_site_A": 0.1, "Bader_charge_e": 0.08}, "emptiest_Si_site_before_it_was_emptied": {"height_A": 1.96, "neighbours_A": {"Ni": [2.22, 2.24, 2.3, 2.34, 2.38, 2.52], "Si": [2.61, 2.69]}, "next_atom_beyond_those_A": 3.15, "Voronoi_volume_A3": 12.2}, "nearest_atom_to_that_site_now_A": 2.13, "Cu_to_that_A": 2.63, "over_the_lowest_form_eV": {"r²SCAN": 0.38}}, {"form": "E", "Cu": {"height_A": 1.81, "neighbours_A": {"Ni": [2.37, 2.4, 2.41, 2.45, 2.49, 2.49], "Si": [2.53, 2.59]}, "next_atom_beyond_those_A": 3.01, "Voronoi_volume_A3": 12.9, "from_the_nearest_Si_site_A": 0.65, "Bader_charge_e": 0.05}, "emptiest_Si_site_before_it_was_emptied": {"height_A": 0.95, "neighbours_A": {"Ni": [2.31, 2.32, 2.33, 2.34, 2.36, 2.38], "Si": [2.59, 2.61]}, "next_atom_beyond_those_A": 3.15, "Voronoi_volume_A3": 12.4}, "nearest_atom_to_that_site_now_A": 2.27, "Cu_to_that_A": 3.8, "over_the_lowest_form_eV": {"r²SCAN": 0.41}}, {"form": "F", "Cu": {"height_A": 3.77, "neighbours_A": {"Ni": [2.34, 2.35, 2.38, 2.41, 2.49, 2.64], "Si": [2.46, 2.48]}, "next_atom_beyond_those_A": 3.09, "Voronoi_volume_A3": 12.7, "from_the_nearest_Si_site_A": 0.68, "Bader_charge_e": -0.0}, "emptiest_Si_site_before_it_was_emptied": {"height_A": 0.95, "neighbours_A": {"Ni": [2.31, 2.32, 2.33, 2.34, 2.36, 2.38], "Si": [2.59, 2.61]}, "next_atom_beyond_those_A": 3.15, "Voronoi_volume_A3": 12.4}, "nearest_atom_to_that_site_now_A": 2.27, "Cu_to_that_A": 3.27, "over_the_lowest_form_eV": {"r²SCAN": 0.46}}, {"form": "G", "Cu": {"height_A": 3.85, "neighbours_A": {"Ni": [2.38, 2.42, 2.42, 2.47, 2.47, 2.48], "Si": [2.56, 2.56]}, "next_atom_beyond_those_A": 2.98, "Voronoi_volume_A3": 13.0, "from_the_nearest_Si_site_A": 0.1, "Bader_charge_e": 0.06}, "emptiest_Si_site_before_it_was_emptied": {"height_A": 0.95, "neighbours_A": {"Ni": [2.31, 2.32, 2.33, 2.34, 2.36, 2.38], "Si": [2.59, 2.61]}, "next_atom_beyond_those_A": 3.15, "Voronoi_volume_A3": 12.4}, "nearest_atom_to_that_site_now_A": 2.22, "Cu_to_that_A": 3.48, "over_the_lowest_form_eV": {"r²SCAN": 0.51}}, {"form": "H", "Cu": {"height_A": 1.98, "neighbours_A": {"Ni": [2.33, 2.35, 2.37, 2.41, 2.43, 2.64], "Si": [2.47]}, "next_atom_beyond_those_A": 3.05, "Voronoi_volume_A3": 13.6, "from_the_nearest_Si_site_A": 0.07, "Bader_charge_e": 0.04}, "emptiest_Si_site_before_it_was_emptied": {"height_A": 3.84, "neighbours_A": {"Ni": [2.26, 2.29, 2.31, 2.36, 2.38, 2.38], "Si": [2.65, 2.69]}, "next_atom_beyond_those_A": 3.14, "Voronoi_volume_A3": 12.4}, "nearest_atom_to_that_site_now_A": 2.26, "Cu_to_that_A": 2.68, "over_the_lowest_form_eV": {"r²SCAN": 0.62}}, {"form": "I", "Cu": {"height_A": 0.86, "neighbours_A": {"Si": [2.39, 2.52], "Ni": [2.42, 2.45, 2.45, 2.48, 2.54, 2.57]}, "next_atom_beyond_those_A": 2.85, "Voronoi_volume_A3": 13.5, "from_the_nearest_Si_site_A": 0.25, "Bader_charge_e": 0.01}, "emptiest_Si_site_before_it_was_emptied": {"height_A": 0.95, "neighbours_A": {"Ni": [2.31, 2.32, 2.33, 2.34, 2.36, 2.38], "Si": [2.59, 2.61]}, "next_atom_beyond_those_A": 3.15, "Voronoi_volume_A3": 12.4}, "nearest_atom_to_that_site_now_A": 1.96, "Cu_to_that_A": 2.47, "over_the_lowest_form_eV": {"r²SCAN": 0.66}}, {"form": "J", "Cu": {"height_A": 1.9, "neighbours_A": {"Ni": [2.34, 2.34, 2.41, 2.41, 2.49, 2.6], "Si": [2.43, 2.59]}, "next_atom_beyond_those_A": 3.1, "Voronoi_volume_A3": 12.8, "from_the_nearest_Si_site_A": 0.07, "Bader_charge_e": 0.01}, "emptiest_Si_site_before_it_was_emptied": {"height_A": 0.95, "neighbours_A": {"Ni": [2.31, 2.32, 2.33, 2.34, 2.36, 2.38], "Si": [2.59, 2.61]}, "next_atom_beyond_those_A": 3.15, "Voronoi_volume_A3": 12.4}, "nearest_atom_to_that_site_now_A": 2.17, "Cu_to_that_A": 3.3, "over_the_lowest_form_eV": {"r²SCAN": 0.67}}, {"form": "K", "Cu": {"height_A": 1.35, "neighbours_A": {"Si": [2.27, 2.45, 2.49, 2.7], "Ni": [2.28, 2.39, 2.39, 2.51, 2.74, 2.83]}, "next_atom_beyond_those_A": 2.94, "Voronoi_volume_A3": 12.2, "from_the_nearest_Si_site_A": 1.18, "Bader_charge_e": -0.02}, "emptiest_Si_site_before_it_was_emptied": {"height_A": 0.95, "neighbours_A": {"Ni": [2.31, 2.32, 2.33, 2.34, 2.36, 2.38], "Si": [2.59, 2.61]}, "next_atom_beyond_those_A": 3.15, "Voronoi_volume_A3": 12.4}, "nearest_atom_to_that_site_now_A": 1.77, "Cu_to_that_A": 3.29, "host_atoms_well_off_their_sites": 1, "over_the_lowest_form_eV": {"r²SCAN": 0.85}}], "main_hops": [{"hop": 1, "between_forms": ["D", "H"], "atoms_that_move_A": [["Cu", 2.63]], "Cu_at_the_top": {"height_A": 2.96, "neighbours_A": {"Ni": [2.25, 2.26, 2.69, 2.79, 2.82], "Si": [2.48, 2.53, 2.73]}, "next_atom_beyond_those_A": 2.9, "Voronoi_volume_A3": 14.2, "Bader_charge_e": 0.08}, "top_over_its_two_ends_eV": {"r²SCAN": [0.25, 0.01]}, "top_over_the_lowest_form_eV": {"r²SCAN": 0.63}}, {"hop": 2, "between_forms": ["I", "K"], "atoms_that_move_A": [["Si", 1.59], ["Cu", 1.07], ["Ni", 0.86], ["Si", 0.86]], "Cu_at_the_top": {"height_A": 1.0, "neighbours_A": {"Si": [2.24], "Ni": [2.36, 2.38, 2.4, 2.44, 2.54, 2.57]}, "next_atom_beyond_those_A": 2.88, "Voronoi_volume_A3": 12.8, "Bader_charge_e": -0.02}, "top_over_its_two_ends_eV": {"r²SCAN": [0.56, 0.37]}, "top_over_the_lowest_form_eV": {"r²SCAN": 1.22}}, {"hop": 3, "between_forms": ["J", "one that isn't listed"], "atoms_that_move_A": [["Si", 3.21]], "Si_at_the_top": {"height_A": 1.28, "neighbours_A": {"Ni": [2.23, 2.24, 2.27, 2.62, 2.66, 2.68], "Cu": [2.35], "Si": [2.56]}, "next_atom_beyond_those_A": 2.83, "Voronoi_volume_A3": 12.4, "Bader_charge_e": 0.46}, "top_over_the_lowest_form_eV": {"r²SCAN": 1.31}}, {"hop": 4, "between_forms": ["one that isn't listed", "H"], "atoms_that_move_A": [["Si", 3.11], ["Ni", 1.63], ["Cu", 0.92]], "Cu_at_the_top": {"height_A": 1.74, "neighbours_A": {"Ni": [2.32, 2.37, 2.47, 2.48, 2.5, 2.52], "Si": [2.37, 2.49]}, "next_atom_beyond_those_A": 2.89, "Voronoi_volume_A3": 12.7, "Bader_charge_e": 0.05}, "top_over_the_lowest_form_eV": {"r²SCAN": 1.33}}, {"hop": 5, "between_forms": ["one that isn't listed", "one that isn't listed"], "atoms_that_move_A": [["Si", 3.11]], "Si_at_the_top": {"height_A": 1.38, "neighbours_A": {"Ni": [2.18, 2.21, 2.24, 2.39, 2.61, 2.77], "Cu": [2.2], "Si": [2.41]}, "next_atom_beyond_those_A": 3.05, "Voronoi_volume_A3": 12.2, "Bader_charge_e": 0.52}, "top_over_the_lowest_form_eV": {"r²SCAN": 1.34}}, {"hop": 6, "between_forms": ["F", "G"], "atoms_that_move_A": [["Si", 0.84]], "Si_at_the_top": {"height_A": 1.89, "neighbours_A": {"Ni": [2.25, 2.25, 2.29, 2.31, 2.33, 2.48]}, "next_atom_beyond_those_A": 2.91, "Voronoi_volume_A3": 12.9, "Bader_charge_e": 0.6}, "top_over_its_two_ends_eV": {"r²SCAN": [0.9, 0.85]}, "top_over_the_lowest_form_eV": {"r²SCAN": 1.36}}, {"hop": 7, "between_forms": ["E", "J"], "atoms_that_move_A": [["Si", 0.72]], "Si_at_the_top": {"height_A": 1.92, "neighbours_A": {"Ni": [2.22, 2.25, 2.26, 2.34, 2.35, 2.41]}, "next_atom_beyond_those_A": 2.79, "Voronoi_volume_A3": 12.6, "Bader_charge_e": 0.62}, "top_over_its_two_ends_eV": {"r²SCAN": [1.02, 0.76]}, "top_over_the_lowest_form_eV": {"r²SCAN": 1.43}}], "lowest_route_along_[100]": {"hops_in_a_repeat": 11, "repeat_A": {"[100]": 5.11, "[01-1]": 0.0}, "highest_hop": 6, "migration_barrier_eV": {"r²SCAN": 1.36, "PBEsol": 1.39, "RPBE": 1.27}}, "lowest_route_along_[01-1]": {"highest_hop": 7, "migration_barrier_eV": {"r²SCAN": 1.43, "PBEsol": 1.39, "RPBE": 1.27}}}], "result": {"in the perfect crystal": {"migration_barrier_eV": {"r²SCAN": 1.12, "PBEsol": 1.14, "RPBE": 1.03}}, "along [100]": {"migration_barrier_eV": {"r²SCAN": 1.36, "PBEsol": 1.39, "RPBE": 1.27}}, "along [01-1]": {"migration_barrier_eV": {"r²SCAN": 1.43, "PBEsol": 1.39, "RPBE": 1.27}}, "segregation_energy_eV_negative_if_bound": {"r²SCAN": -0.32, "PBEsol": -0.34, "RPBE": -0.29}, "easiest_top_over_the_lowest_state_in_the_perfect_crystal_eV": {"r²SCAN": 1.04, "PBEsol": 1.05, "RPBE": 0.98}, "easiest_direction_less_the_perfect_crystal_eV": {"r²SCAN": 0.24, "PBEsol": 0.25, "RPBE": 0.23}, "agreement": "The methods agree on the sign. In r²SCAN, PBEsol and RPBE the migration barrier is higher along the boundary. They span 0.02 eV, or 8% of the largest.", "with_the_segregation_energy_counted": {"about": "That difference plus the segregation energy is the change in the activation energy of the flux that this defect carries, while it's dilute and in equilibrium with the perfect crystal. A strongly bound one soon fills its sites, and then gains less. Another defect may carry more.", "easiest_direction_less_the_perfect_crystal_eV": {"r²SCAN": -0.07, "PBEsol": -0.09, "RPBE": -0.06}, "agreement": "The methods agree on the sign. In r²SCAN, PBEsol and RPBE that flux has a lower activation energy along the boundary. They span 0.03 eV, or 33% of the largest."}, "log10_rates": {"about": "The common logarithm of (kT/h) exp(−E/kT), per second, with that migration barrier as E. The prefactor is assumed, and entropies and correlation are left out, so it may be off by a few powers of ten. It's for a defect that is already there.", "at_100_C": {"easiest direction": {"r²SCAN": -5.5, "PBEsol": -5.9, "RPBE": -4.3, "spread": 1.6}, "perfect crystal": {"r²SCAN": -2.2, "PBEsol": -2.5, "RPBE": -1.0, "spread": 1.5}}, "at_400_C": {"easiest direction": {"r²SCAN": 3.0, "PBEsol": 2.7, "RPBE": 3.6, "spread": 0.9}, "perfect crystal": {"r²SCAN": 4.8, "PBEsol": 4.6, "RPBE": 5.4, "spread": 0.8}}}}, "structures": {"of": "Cu in place of Si, with one Si vacancy, at the boundary, relaxed in r²SCAN", "cell_A": [[5.111, 6.4961, 0.0], [-5.111, 6.4961, 0.0], [0.0, 0.0, 28.746]], "boundary_at_z_A": 14.37, "symbols": "Ni Ni Ni Ni Ni Ni Ni Ni Si Si Si Si Si Si Si Si Si Si Si Si Si Si Si Si Ni Ni Ni Ni Ni Ni Ni Ni Ni Ni Ni Ni Ni Ni Ni Ni Ni Ni Ni Ni Ni Ni Ni Ni Ni Ni Ni Ni Ni Ni Ni Ni Ni Ni Ni Ni Ni Ni Ni Ni Ni Ni Ni Ni Ni Ni Ni Ni Ni Ni Ni Ni Ni Ni Ni Ni Ni Ni Ni Ni Ni Ni Ni Ni Ni Ni Ni Ni Ni Ni Ni Ni Si Si Si Si Si Si Si Si Si Si Si Si Si Si Si Si Si Si Si Si Si Si Si Si Si Si Si Si Si Si Si Si Si Si Si Si Si Si Si Si Si Si Si Si Si Si Si Si Si Si Si Si Si Si Si Si Si Si Si Si Si Si Cu", "lowest_form_A": [[1.28, 5.98, 0.0], [3.83, 2.73, 0.0], [3.83, 5.33, 0.0], [1.28, 2.09, 0.0], [1.28, 12.48, 0.0], [3.83, 9.23, 0.0], [3.83, 11.83, 0.0], [1.28, 8.58, 0.0], [4.71, 0.76, 0.95], [0.4, 4.01, 0.95], [2.26, 5.54, 1.96], [2.85, 2.29, 1.96], [4.82, 2.29, 26.79], [0.29, 5.54, 26.79], [2.96, 0.76, 27.8], [2.15, 4.01, 27.8], [4.71, 7.26, 0.95], [0.4, 10.51, 0.95], [2.26, 12.04, 1.96], [2.85, 8.79, 1.96], [4.82, 8.79, 26.79], [0.29, 12.04, 26.79], [2.96, 7.26, 27.8], [2.15, 10.51, 27.8], [1.22, 0.96, 2.7], [3.89, 4.21, 2.7], [3.8, 0.41, 3.08], [1.32, 3.66, 3.08], [3.88, 5.94, 5.62], [1.25, 2.69, 5.62], [3.8, 2.11, 5.96], [1.32, 5.36, 5.96], [1.26, 4.39, 8.51], [3.88, 1.14, 8.49], [1.33, 0.56, 8.83], [3.82, 3.8, 8.84], [1.18, 6.08, 11.21], [3.9, 2.81, 11.37], [3.85, 5.46, 11.65], [1.31, 2.23, 11.74], [3.82, 0.65, 14.58], [1.31, 3.82, 14.54], [1.3, 1.22, 14.23], [3.95, 4.47, 14.26], [3.92, 6.08, 17.04], [1.32, 2.89, 17.02], [1.36, 5.59, 17.48], [3.78, 2.36, 17.48], [1.26, 0.45, 20.01], [3.81, 3.68, 20.03], [1.3, 4.37, 20.11], [3.82, 1.1, 20.1], [3.87, 2.16, 22.75], [1.21, 5.42, 22.77], [3.8, 5.96, 23.14], [1.31, 2.7, 23.12], [3.87, 0.42, 25.68], [1.24, 3.67, 25.67], [1.34, 0.97, 26.04], [3.77, 4.21, 26.04], [1.22, 7.46, 2.71], [3.9, 10.71, 2.7], [3.8, 6.91, 3.08], [1.32, 10.16, 3.08], [3.88, 12.43, 5.61], [1.25, 9.19, 5.61], [3.8, 8.61, 5.96], [1.32, 11.85, 5.96], [1.26, 10.88, 8.49], [3.89, 7.64, 8.49], [1.33, 7.05, 8.79], [3.81, 10.29, 8.83], [1.28, 12.56, 11.38], [3.9, 9.3, 11.4], [3.81, 11.98, 11.71], [1.35, 8.73, 11.73], [3.87, 7.17, 14.63], [1.36, 10.42, 14.58], [1.19, 7.86, 14.33], [3.91, 10.96, 14.26], [3.92, 12.57, 17.01], [1.24, 9.33, 17.03], [1.43, 12.02, 17.43], [3.84, 8.8, 17.48], [1.27, 6.94, 20.08], [3.84, 10.18, 20.06], [1.28, 10.86, 20.06], [3.77, 7.59, 20.24], [3.89, 8.66, 22.77], [1.22, 11.9, 22.78], [3.79, 12.46, 23.14], [1.31, 9.22, 23.15], [3.87, 6.92, 25.67], [1.24, 10.16, 25.68], [1.34, 7.46, 26.05], [3.77, 10.71, 26.04], [0.35, 5.59, 3.87], [4.76, 2.34, 3.86], [2.93, 4.0, 4.81], [2.19, 0.74, 4.81], [4.76, 4.05, 6.75], [0.37, 0.81, 6.74], [2.94, 5.69, 7.71], [2.2, 2.45, 7.71], [4.78, 5.75, 9.61], [0.37, 2.49, 9.65], [2.22, 4.13, 10.61], [2.93, 0.89, 10.6], [0.44, 4.25, 12.49], [4.82, 0.9, 12.52], [2.96, 2.56, 13.46], [0.48, 5.84, 15.29], [4.72, 2.63, 15.38], [2.21, 0.93, 16.36], [2.88, 4.25, 16.25], [5.38, 0.98, 18.15], [-0.21, 4.18, 18.15], [2.08, 2.41, 19.11], [3.01, 5.74, 19.14], [0.4, 2.39, 20.99], [4.73, 5.65, 21.02], [2.24, 0.82, 21.99], [2.84, 4.09, 22.02], [0.35, 0.78, 23.94], [4.75, 4.02, 23.93], [2.9, 2.35, 24.86], [2.2, 5.6, 24.87], [0.35, 12.09, 3.86], [4.77, 8.84, 3.86], [2.93, 10.49, 4.81], [2.2, 7.24, 4.81], [4.76, 10.55, 6.75], [0.36, 7.31, 6.73], [2.92, 12.18, 7.7], [2.2, 8.93, 7.7], [4.73, 12.24, 9.59], [0.39, 8.98, 9.63], [2.22, 10.61, 10.6], [2.93, 7.35, 10.6], [0.38, 10.68, 12.5], [4.74, 7.37, 12.53], [2.24, 12.28, 13.46], [2.95, 8.99, 13.5], [0.42, 12.35, 15.39], [4.8, 9.06, 15.42], [2.28, 7.42, 16.31], [2.94, 10.63, 16.32], [-0.24, 10.77, 18.14], [2.18, 8.9, 19.13], [2.98, 12.18, 19.13], [0.39, 8.93, 21.02], [4.71, 12.15, 21.02], [2.24, 7.35, 22.06], [2.84, 10.58, 22.03], [0.34, 7.28, 23.94], [4.76, 10.52, 23.93], [2.91, 8.85, 24.88], [2.2, 12.1, 24.88], [2.16, 5.85, 13.42]], "top_of_the_easiest_route_A": [[1.28, 5.98, 0.0], [3.83, 2.73, 0.0], [3.83, 5.33, 0.0], [1.28, 2.09, 0.0], [1.28, 12.48, 0.0], [3.83, 9.23, 0.0], [3.83, 11.83, 0.0], [1.28, 8.58, 0.0], [4.71, 0.76, 0.95], [0.4, 4.01, 0.95], [2.26, 5.54, 1.96], [2.85, 2.29, 1.96], [4.82, 2.29, 26.79], [0.29, 5.54, 26.79], [2.96, 0.76, 27.8], [2.15, 4.01, 27.8], [4.71, 7.26, 0.95], [0.4, 10.51, 0.95], [2.26, 12.04, 1.96], [2.85, 8.79, 1.96], [4.82, 8.79, 26.79], [0.29, 12.04, 26.79], [2.96, 7.26, 27.8], [2.15, 10.51, 27.8], [1.22, 0.97, 2.7], [3.89, 4.21, 2.69], [3.8, 0.42, 3.07], [1.31, 3.66, 3.07], [3.87, 5.96, 5.6], [1.25, 2.7, 5.61], [3.8, 2.13, 5.96], [1.35, 5.39, 5.96], [1.3, 4.36, 8.58], [3.9, 1.11, 8.57], [1.27, 0.42, 8.75], [3.85, 3.71, 8.74], [1.23, 5.73, 11.29], [3.94, 2.44, 11.27], [3.67, 5.85, 11.83], [1.33, 2.53, 11.78], [3.83, 0.59, 14.25], [1.21, 3.77, 14.27], [1.25, 1.19, 14.34], [3.78, 4.43, 14.47], [3.88, 5.51, 17.0], [1.19, 2.27, 16.99], [1.3, 6.07, 17.4], [3.77, 2.82, 17.39], [1.23, 0.55, 19.94], [3.85, 3.79, 19.93], [1.31, 4.38, 20.26], [3.78, 1.14, 20.27], [3.86, 2.11, 22.8], [1.23, 5.36, 22.8], [3.79, 5.94, 23.14], [1.31, 2.69, 23.14], [3.87, 0.41, 25.67], [1.24, 3.66, 25.67], [1.34, 0.96, 26.05], [3.77, 4.21, 26.05], [1.22, 7.46, 2.7], [3.89, 10.71, 2.7], [3.8, 6.92, 3.07], [1.32, 10.16, 3.08], [3.88, 12.46, 5.6], [1.25, 9.2, 5.62], [3.79, 8.64, 5.98], [1.33, 11.89, 5.95], [1.19, 10.84, 8.39], [3.85, 7.61, 8.63], [1.29, 6.96, 8.79], [3.88, 10.19, 8.65], [0.99, 12.66, 11.43], [3.94, 9.18, 11.04], [3.92, 12.55, 11.89], [1.45, 9.29, 11.74], [3.85, 6.94, 14.38], [1.29, 10.29, 14.29], [1.3, 7.64, 14.64], [3.81, 11.0, 14.47], [3.86, 12.01, 17.07], [1.21, 8.76, 17.05], [1.32, 12.55, 17.41], [3.79, 9.31, 17.43], [1.23, 7.04, 19.93], [3.86, 10.29, 19.95], [1.3, 10.88, 20.27], [3.79, 7.63, 20.26], [3.87, 8.6, 22.79], [1.23, 11.85, 22.8], [3.79, 12.44, 23.14], [1.31, 9.19, 23.14], [3.87, 6.91, 25.67], [1.24, 10.16, 25.67], [1.34, 7.46, 26.05], [3.77, 10.71, 26.05], [0.35, 5.6, 3.86], [4.77, 2.35, 3.87], [2.92, 4.0, 4.8], [2.2, 0.76, 4.8], [4.76, 4.08, 6.68], [0.31, 0.82, 6.73], [2.96, 5.68, 7.72], [2.2, 2.39, 7.71], [4.69, 5.67, 9.66], [0.48, 2.44, 9.57], [2.6, 4.12, 10.58], [2.62, 0.85, 10.5], [5.46, 1.06, 12.58], [2.09, 5.79, 13.47], [2.98, 2.54, 13.4], [0.34, 5.73, 15.33], [4.72, 2.5, 15.29], [2.82, 0.93, 16.24], [2.21, 4.18, 16.28], [4.73, 0.89, 18.18], [0.34, 4.14, 18.18], [2.17, 2.49, 19.1], [2.92, 5.74, 19.11], [0.36, 2.43, 21.05], [4.73, 5.68, 21.05], [2.19, 0.8, 22.02], [2.91, 4.05, 22.02], [0.36, 0.74, 23.94], [4.74, 3.99, 23.94], [2.9, 2.34, 24.89], [2.21, 5.59, 24.89], [0.35, 12.1, 3.86], [4.76, 8.84, 3.88], [2.92, 10.52, 4.81], [2.2, 7.27, 4.81], [4.82, 10.58, 6.7], [0.34, 7.31, 6.74], [2.96, 12.12, 7.73], [2.18, 8.89, 7.72], [4.66, 12.14, 9.68], [0.54, 9.04, 9.66], [2.5, 7.54, 10.65], [-0.06, 10.72, 12.49], [4.75, 7.71, 12.52], [2.15, 12.21, 13.36], [4.89, 10.62, 12.48], [0.43, 12.21, 15.29], [4.58, 8.98, 15.2], [2.89, 7.46, 16.33], [2.27, 10.66, 16.26], [4.77, 7.38, 18.18], [0.33, 10.63, 18.18], [2.18, 8.99, 19.14], [2.91, 12.24, 19.15], [0.35, 8.93, 21.05], [4.74, 12.18, 21.05], [2.19, 7.3, 22.01], [2.91, 10.55, 22.02], [0.36, 7.24, 23.94], [4.74, 10.49, 23.94], [2.9, 8.84, 24.89], [2.2, 12.09, 24.89], [-2.61, 4.62, 10.46]]}, "notes_on_the_results": {"doubts": ["For Cu in place of Si, with one Si vacancy, at the boundary: its route along [100] passes a form with an atom on another element's site, and such routes weren't sought systematically."]}, "run_times": ["search for forms and paths on the learned potential PET-MAD (159 atoms): 8,485 s on 16 vCPUs (AMD EPYC).", "r²SCAN relaxations of forms, paths and saddles in the DFT code, 30 runs (159 atoms): 13 to 165 s each on one H100.", "force constants on the learned potential PET-MAD, from which DFT's optimiser starts, 26 runs (159 atoms): 38 to 395 s each on 8 vCPUs (AMD EPYC, Intel Xeon).", "search for forms and paths on the learned potential PET-MAD, 20 runs (95 to 159 atoms): 2 to 789 s each on 8 vCPUs (AMD EPYC, Intel Xeon).", "r²SCAN single point, with a search for lower electronic states, in the DFT code, 18 runs (159 atoms): 46 to 63 s each on one H100.", "PBEsol stresses of the perfect crystal, for its lattice, in the DFT code (8 atoms): 54 s on 16 vCPUs (AMD EPYC).", "PBEsol single point, with a search for lower electronic states, in the DFT code, 5 runs (159 atoms): 23 to 29 s each on one H100.", "RPBE stresses of the perfect crystal, for its lattice, in the DFT code (8 atoms): 49 s on 16 vCPUs (AMD EPYC).", "RPBE single point, with a search for lower electronic states, in the DFT code, 6 runs (159 to 160 atoms): 20 to 33 s each on one H100.", "r²SCAN single point, with a search for lower electronic states, in the DFT code (160 atoms): 42 s on one H200.", "PBEsol single point, with a search for lower electronic states, in the DFT code (160 atoms): 29 s on one H200.", "r²SCAN relaxations of forms, paths and saddles in the DFT code, 20 runs (95 atoms): 135 to 821 s each on 8 vCPUs (AMD EPYC, AMD EPYC 9755, Intel Xeon, Intel Xeon 6975P-C).", "r²SCAN single point, with a search for lower electronic states, in the DFT code, 9 runs (95 to 96 atoms): 362 to 669 s each on 8 vCPUs (AMD EPYC, AMD EPYC 9755, Intel Xeon).", "PBEsol single point, with a search for lower electronic states, in the DFT code, 5 runs (95 to 96 atoms): 172 to 290 s each on 8 vCPUs (AMD EPYC, AMD EPYC 9755).", "RPBE single point, with a search for lower electronic states, in the DFT code, 5 runs (95 to 96 atoms): 156 to 321 s each on 8 vCPUs (AMD EPYC, AMD EPYC 9755, Intel Xeon)."]}